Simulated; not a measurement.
{"series": "Pt in silicides, between the sites", "what_changes": "the host", "about": "These values are gathered from the members' own records, and the series may have further members that aren't given here. A pair of members is compared in the methods that have both. The methods disagree on it if two put it in opposite orders, each by more than any stated margin, and it's otherwise too close to tell if one is within that margin. Signs are counted likewise. A percentage is null where the mean size is within the margin. Agreement between methods doesn't show that they're right.", "quantities": [{"quantity": "the solution energy from the guest's element, in eV", "methods_and_checks": [{"for": ["C49 TiSi₂", "TiSi", "TiSi₂", "Ti₅Si₃", "CoSi₂", "NiSi", "NiSi₂", "Ni₂Si", "Ni₃Si", "ZrSi₂", "NbSi₂", "MoSi₂", "Mo₃Si", "CsCl-type RuSi", "RhSi", "Pd₂Si", "TaSi₂", "WSi₂", "IrSi"], "about": "Calculated in the DFT code at 0 K, at r²SCAN's structures, which began from a learned potential's search. The other methods are single points. These solution energies haven't been checked against measurements."}, {"for": ["VSi₂", "CoSi"], "about": "The other methods are single points. These solution energies haven't been checked against measurements."}], "members": [{"member": "C49 TiSi₂", "r²SCAN": 1.15, "PBEsol": 1.43, "RPBE": 1.11, "optB86b-vdW": 1.32}, {"member": "TiSi", "note": "In its lowest form the guest has taken a host atom's site, and pushed that atom out.", "r²SCAN": 2.93, "PBEsol": 2.92, "RPBE": 2.67, "optB86b-vdW": 2.9}, {"member": "TiSi₂", "r²SCAN": 1.34, "PBEsol": 1.76, "RPBE": 1.44, "optB86b-vdW": 1.52}, {"member": "Ti₅Si₃", "r²SCAN": 0.19, "PBEsol": 0.24, "RPBE": 0.23, "optB86b-vdW": 0.14}, {"member": "VSi₂"}, {"member": "CoSi"}, {"member": "CoSi₂", "note": "In its lowest form the guest has taken a host atom's site, and pushed that atom out.", "r²SCAN": -0.58, "PBEsol": -0.57, "RPBE": -0.46, "optB86b-vdW": -0.33}, {"member": "NiSi", "note": "In its lowest form the guest has taken a host atom's site, and pushed that atom out.", "r²SCAN": 0.42, "PBEsol": 0.55, "RPBE": 0.38, "optB86b-vdW": 0.49}, {"member": "NiSi₂", "note": "In its lowest form the guest has taken a host atom's site, and pushed that atom out.", "r²SCAN": 1.07, "PBEsol": 0.78, "RPBE": 0.74, "optB86b-vdW": 0.88}, {"member": "Ni₂Si", "note": "In its lowest form the guest has taken a host atom's site, and pushed that atom out.", "r²SCAN": 3.04, "PBEsol": 3.2, "RPBE": 2.64, "optB86b-vdW": 2.88}, {"member": "Ni₃Si", "note": "In its lowest form the guest has taken a host atom's site, and pushed that atom out.", "r²SCAN": 3.68, "PBEsol": 3.66, "RPBE": 3.11, "optB86b-vdW": 3.31}, {"member": "ZrSi₂", "r²SCAN": -0.71, "PBEsol": -0.45, "RPBE": -0.48, "optB86b-vdW": -0.36}, {"member": "NbSi₂", "r²SCAN": 2.15, "PBEsol": 2.41, "RPBE": 2.19, "optB86b-vdW": 2.22}, {"member": "MoSi₂", "note": "Its own record lists a doubt.", "r²SCAN": 3.87, "PBEsol": 3.95, "RPBE": 3.64, "optB86b-vdW": 3.64}, {"member": "Mo₃Si", "note": "Its own record lists a doubt.", "r²SCAN": 5.81, "PBEsol": 5.76, "RPBE": 5.31, "optB86b-vdW": 5.51}, {"member": "CsCl-type RuSi", "note": "In its lowest form the guest has taken a host atom's site, and pushed that atom out.", "r²SCAN": 7.82, "PBEsol": 7.75, "RPBE": 7.07, "optB86b-vdW": 7.16}, {"member": "RhSi", "note": "In its lowest form the guest has taken a host atom's site, and pushed that atom out.", "r²SCAN": 2.69, "PBEsol": 2.81, "RPBE": 2.47, "optB86b-vdW": 2.53}, {"member": "Pd₂Si", "note": "In its lowest form the guest has taken a host atom's site, and pushed that atom out.", "r²SCAN": 0.1, "PBEsol": 0.46, "RPBE": 0.11, "optB86b-vdW": 0.33}, {"member": "TaSi₂", "r²SCAN": 2.65, "PBEsol": 2.78, "RPBE": 2.53, "optB86b-vdW": 2.59}, {"member": "WSi₂", "note": "Its own record lists a doubt.", "r²SCAN": 4.22, "PBEsol": 4.18, "RPBE": 3.88, "optB86b-vdW": 3.89}, {"member": "IrSi", "note": "In its lowest form the guest has taken a host atom's site, and pushed that atom out.", "r²SCAN": 1.79, "PBEsol": 1.84, "RPBE": 1.57, "optB86b-vdW": 1.6}]}, {"quantity": "the migration barrier as an interstitial, along the easiest direction, in eV", "methods_and_checks": [{"for": ["C49 TiSi₂", "TiSi", "TiSi₂", "Ti₅Si₃", "CoSi₂", "NiSi", "NiSi₂", "Ni₂Si", "Ni₃Si", "ZrSi₂", "NbSi₂", "MoSi₂", "Mo₃Si", "CsCl-type RuSi", "RhSi", "Pd₂Si", "TaSi₂", "WSi₂", "IrSi"], "about": "Calculated in the DFT code at 0 K, at r²SCAN's structures, which began from a learned potential's search. The other methods are single points. Interstitials' barriers in compounds haven't been checked against measurements."}, {"for": ["VSi₂", "CoSi"], "about": "The other methods are single points. Interstitials' barriers in compounds haven't been checked against measurements."}], "members": [{"member": "C49 TiSi₂", "r²SCAN": 2.72, "PBEsol": 2.58, "RPBE": 2.48, "optB86b-vdW": 2.56}, {"member": "TiSi", "note": "In its lowest form the guest has taken a host atom's site, and pushed that atom out.", "r²SCAN": 1.76, "PBEsol": 1.79, "RPBE": 1.7, "optB86b-vdW": 1.66}, {"member": "TiSi₂", "r²SCAN": 1.32, "PBEsol": 1.17, "RPBE": 1.17, "optB86b-vdW": 1.17}, {"member": "Ti₅Si₃", "r²SCAN": 0.45, "PBEsol": 0.46, "RPBE": 0.41, "optB86b-vdW": 0.44}, {"member": "VSi₂"}, {"member": "CoSi"}, {"member": "CoSi₂", "note": "In its lowest form the guest has taken a host atom's site, and pushed that atom out.", "r²SCAN": 3.17, "PBEsol": 3.13, "RPBE": 2.74, "optB86b-vdW": 2.84}, {"member": "NiSi", "note": "In its lowest form the guest has taken a host atom's site, and pushed that atom out.", "r²SCAN": 2.93, "PBEsol": 2.82, "RPBE": 2.6, "optB86b-vdW": 2.72}, {"member": "NiSi₂", "note": "In its lowest form the guest has taken a host atom's site, and pushed that atom out.", "r²SCAN": 2.42, "PBEsol": 2.26, "RPBE": 2.1, "optB86b-vdW": 2.13}, {"member": "Ni₂Si", "note": "In its lowest form the guest has taken a host atom's site, and pushed that atom out. Its own record lists a doubt.", "r²SCAN": 1.42, "PBEsol": 1.41, "RPBE": 1.19, "optB86b-vdW": 1.31}, {"member": "Ni₃Si", "note": "In its lowest form the guest has taken a host atom's site, and pushed that atom out.", "r²SCAN": 1.53, "PBEsol": 1.55, "RPBE": 1.22, "optB86b-vdW": 1.37}, {"member": "ZrSi₂", "r²SCAN": 2.6, "PBEsol": 2.54, "RPBE": 2.42, "optB86b-vdW": 2.51}, {"member": "NbSi₂", "r²SCAN": 1.69, "PBEsol": 1.52, "RPBE": 1.52, "optB86b-vdW": 1.55}, {"member": "MoSi₂", "note": "Its own record lists a doubt.", "r²SCAN": 3.35, "PBEsol": 3.28, "RPBE": 3.11, "optB86b-vdW": 3.12}, {"member": "Mo₃Si", "note": "Its own record lists a doubt.", "r²SCAN": 1.39, "PBEsol": 1.45, "RPBE": 1.37, "optB86b-vdW": 1.38}, {"member": "CsCl-type RuSi", "note": "In its lowest form the guest has taken a host atom's site, and pushed that atom out.", "r²SCAN": 0.56, "PBEsol": 0.54, "RPBE": 0.5, "optB86b-vdW": 0.59}, {"member": "RhSi", "note": "In its lowest form the guest has taken a host atom's site, and pushed that atom out.", "r²SCAN": 0.93, "PBEsol": 0.86, "RPBE": 0.87, "optB86b-vdW": 0.96}, {"member": "Pd₂Si", "note": "In its lowest form the guest has taken a host atom's site, and pushed that atom out. Its own record lists a doubt.", "r²SCAN": 1.65, "PBEsol": 1.77, "RPBE": 1.45, "optB86b-vdW": 1.6}, {"member": "TaSi₂", "r²SCAN": 1.84, "PBEsol": 1.67, "RPBE": 1.67, "optB86b-vdW": 1.7}, {"member": "WSi₂", "note": "Its own record lists a doubt.", "r²SCAN": 3.71, "PBEsol": 3.63, "RPBE": 3.46, "optB86b-vdW": 3.47}, {"member": "IrSi", "note": "In its lowest form the guest has taken a host atom's site, and pushed that atom out.", "r²SCAN": 1.73, "PBEsol": 1.48, "RPBE": 1.64, "optB86b-vdW": 1.72}]}]}